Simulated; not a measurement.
{"property": "segregation of a dopant, solute or vacancy to a planar fault", "host": "Ge", "host_structure": "diamond-cubic", "fault": "coherent twin boundary on (1 1 1)", "guest": "Ga on a site of Ge, at a charge of −1", "series": ["Guests on sites of Ge at the coherent twin boundary on (1 1 1) in diamond-cubic Ge"], "definition": "A segregation energy is that of the cell with the guest at a site, less that with it at the reference, 7.8 Å from the fault's middle. A negative one means that the fault binds the guest. The cell has a uniform background of opposite charge, and no free carriers. The record is for this charge alone, which needn't be the stable one.", "method": "r²SCAN in VASP 6.6.1, with plane waves and PAW, in a fixed periodic cell of 240 sites, in which the faults lie 16 Å apart and the guest 13.9 Å from its images. The learned potential PET-MAD, which knows no charge, relaxed 20 starts, with the guest or its neighbours pushed off each site. r²SCAN relaxed every atom, from each ideal site, shaken and without symmetry. It took the PAW files Ge and Ga_d, and our own optimiser moved the atoms. Any Bader charges are critic2's, on VASP's grid, and any moments are within the PAW spheres. The plane waves had a cutoff of 350 eV, with Gaussian smearing of 0.01 eV, and energies are taken to zero width. The k-mesh was 2×2×1, shifted off Γ. Each final structure was run with and without spin, unless it had closed shells and a gap of over 0.4 eV, and the lower state kept. HSE06 and PBEsol repeated the main sites as single points on r²SCAN's structures, at 350 and 350 eV. The structures were scaled by 1.004 for PBEsol, which brings the pure host to that functional's own volume. HSE06 began from r²SCAN's spin, at the one k-point (¼, ¼, ¼) and with a coarser grid for the orbitals, and its energies add r²SCAN's change from those to its own mesh and grid. There is no spin–orbit coupling, and no vibration or temperature. Neighbours are listed out to 3.00 Å, or to 1.22 times the nearest one's distance if that is more. The clean fault's and the perfect crystal's values are from smaller cells, with their own meshes and cutoffs. VASP's warning BRMIX is harmless where it comes from starting a charged cell with neutral atoms' densities.", "known_errors": "No segregation energy has been checked against a measurement. Wider or longer cells moved ten guests' energies by 0.003 eV (3%) on average, and at most by 0.019. A search with about three times the starts, and harder shakes, changed one of 32 cases drawn at random by over 0.01 eV: an interstitial H, by 0.08. None of those guests had a lone pair. Any checks and tests that are quoted were made in another program, our DFT code, on like cells. On 33 cases in semiconductors, the two programs' segregation energies differed on average by 0.005 eV (2%) in r²SCAN and 0.004 (2%) in HSE06, and at most by 0.04 of 1.5 eV.", "segregation_energy_on_the_site_nearest_the_fault's_middle_eV": {"r2SCAN": 0.014, "HSE06": 0.01, "PBEsol": 0.017}, "agreement": "A method is within 0.01 of zero, so the sign is unsure. They span 0.007, or 51% of their mean size.", "lowest_site_near_the_fault": {"height_ang": -4.52, "segregation_energy_eV": {"r2SCAN": 0.001, "HSE06": 0.001, "PBEsol": 0.0}}, "sites": [{"height_ang": -1.24, "segregation_energy_eV": {"r2SCAN": 0.014, "HSE06": 0.01, "PBEsol": 0.017}, "r2SCAN": {"without_the_guest": {"stacking": "hexagonal", "neighbours_ang": "3 Ge at 2.460, 1 Ge at 2.479"}, "neighbours_ang": "3 Ge at 2.431, 1 Ge at 2.449", "move_off_the_site_ang": 0.0, "bader_charge_e": 0.3, "gap_on_a_mesh_that_misses_the_band_edges_eV": 0.77}}, {"height_ang": -2.06, "segregation_energy_eV": {"r2SCAN": 0.018, "HSE06": 0.016, "PBEsol": 0.019}, "r2SCAN": {"without_the_guest": {"stacking": "cubic", "neighbours_ang": "4 Ge at 2.459"}, "neighbours_ang": "4 Ge at 2.431", "move_off_the_site_ang": 0.01, "bader_charge_e": 0.3, "gap_on_a_mesh_that_misses_the_band_edges_eV": 0.77}}, {"height_ang": -4.52, "segregation_energy_eV": {"r2SCAN": 0.001, "HSE06": 0.001, "PBEsol": 0.0}, "r2SCAN": {"without_the_guest": {"stacking": "cubic", "neighbours_ang": "4 Ge at 2.458"}, "neighbours_ang": "4 Ge at 2.428", "move_off_the_site_ang": 0.01, "bader_charge_e": 0.3, "gap_on_a_mesh_that_misses_the_band_edges_eV": 0.8}}, {"height_ang": -5.33, "segregation_energy_eV": {"r2SCAN": 0.002}, "r2SCAN": {"without_the_guest": {"stacking": "cubic", "neighbours_ang": "4 Ge at 2.459"}, "neighbours_ang": "4 Ge at 2.428", "move_off_the_site_ang": 0.0, "bader_charge_e": 0.3, "gap_on_a_mesh_that_misses_the_band_edges_eV": 0.8}}, {"height_ang": -7.79, "role": "the reference", "stands_at_eV": 0.0, "r2SCAN": {"without_the_guest": {"stacking": "cubic", "neighbours_ang": "4 Ge at 2.459"}, "neighbours_ang": "4 Ge at 2.429", "move_off_the_site_ang": 0.0, "bader_charge_e": 0.3, "gap_on_a_mesh_that_misses_the_band_edges_eV": 0.82}}], "clean_fault_r2SCAN": {"energy_mJ_per_m2": 33.8, "expansion_along_the_normal_ang": 0.009, "volume_for_each_site_ang3": 22.92}, "perfect_crystal_r2SCAN": {"space_group": "Fd-3m (227)", "unstrained_cell_to_which_the_indices_refer": {"a_ang": 5.68, "b_ang": 5.68, "c_ang": 5.68, "alpha": 90.0, "beta": 90.0, "gamma": 90.0}, "bulk_modulus_at_fixed_shape_and_sites_GPa": 73, "unstrained_gap_on_its_own_denser_mesh_eV": 0.37}, "structures_r2SCAN": {"about": "The atoms are those nearest the guest, in Å from it, with z along the fault's normal.", "cell_ang": [[12.049, -6.957, 0.0], [0.0, 13.913, 0.0], [0.0, 0.0, 32.812]], "at_a_height_of_-1.24_ang": ["Ga 0.000 0.000 0.000", "Ge 1.983 1.145 -0.813", "Ge -0.001 -2.291 -0.813", "Ge -1.985 1.145 -0.814", "Ge 0.000 0.000 2.449", "Ge -2.020 1.167 -3.262", "Ge 2.022 1.167 -3.262", "Ge 0.001 -2.333 -3.262", "Ge 1.989 -3.483 -0.019", "Ge 2.023 3.465 -0.019", "Ge 4.012 0.020 -0.019", "Ge -1.989 -3.484 -0.018", "Ge -4.012 0.020 -0.019", "Ge -2.023 3.464 -0.019", "Ge 1.991 1.150 3.304", "Ge -0.001 -2.299 3.304", "Ge -1.991 1.149 3.304"], "at_the_reference": ["Ga 0.000 0.000 0.000", "Ge 1.984 1.145 -0.802", "Ge -0.001 -2.292 -0.802", "Ge -1.986 1.144 -0.803", "Ge -0.001 0.000 2.431", "Ge 2.020 1.167 -3.254", "Ge -0.001 -2.334 -3.254", "Ge -2.022 1.166 -3.254", "Ge -1.990 -1.149 3.283", "Ge 1.991 -1.149 3.283", "Ge 0.000 2.298 3.283", "Ge 2.021 3.464 -0.010", "Ge 4.011 0.018 -0.010", "Ge 1.989 -3.483 -0.011", "Ge -2.022 3.464 -0.011", "Ge -1.990 -3.483 -0.010", "Ge -4.012 0.018 -0.011"]}, "run_times": ["r²SCAN relaxation of the perfect crystal, in VASP (2 atoms): 169 s on 16 vCPUs (AMD EPYC).", "r²SCAN relaxation of a fault, with single points of it and of the perfect crystal, in VASP (20 atoms): 282 s on 32 vCPUs (AMD EPYC).", "a search of a guest's sites and forms on the learned potential PET-MAD (240 atoms): 59 s on 16 vCPUs (Intel Xeon).", "r²SCAN runs of the wide cell without a guest, in VASP, 2 runs (240 atoms): 1,019 to 3,998 s each on 32 vCPUs (AMD EPYC).", "r²SCAN relaxation and single point of a guest at one site, in VASP, 5 runs (240 atoms): 3,661 to 5,027 s each on 32 vCPUs (AMD EPYC).", "HSE06 single points on r²SCAN's structures, in VASP, 4 runs (240 atoms): 4,004 to 5,163 s each on 32 vCPUs (AMD EPYC, Intel Xeon).", "PBEsol search for the perfect crystal's volume, in VASP (2 atoms): 15 s on 16 vCPUs (AMD EPYC).", "PBEsol single points on r²SCAN's structures, in VASP, 4 runs (240 atoms): 364 to 567 s each on 32 vCPUs (AMD EPYC)."]}